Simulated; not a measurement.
{"material": "I-42m Ag₂BaGeS₄(001) on Fm-3m Xe(100)", "family": "junctions of semiconductors and insulators", "design": {"substrate": "Xe", "film": "Ag2BaGeS4", "fit": 1}, "method": "One abrupt interface between two stoichiometric slabs in vacuum, at 0 K, with the film strained to the substrate. Indices are on the axes of each space group's standard setting. Each crystal was relaxed beforehand in r²SCAN+rVV10 in VASP. The learned potential PET-MAD ranked its faces and endings, and with D3 chose the arrangement, and but for magnetic metals and some other magnets set the film's thinning and inner displacements and each slab's far face, which DFT holds as they are. r²SCAN+rVV10 in our DFT code (PAW, 480 eV, dipole correction) relaxed up to 6 Å on each side of the interface, and the same atoms of each slab alone, for up to three pairs of endings. The values are those of the pair with the highest work of separation less the cost of its two cuts, which is the potential's less what the bare slabs gain in DFT. Band edges are those of the unstrained bulk crystals in HSE06, plus any spin–orbit shift from r²SCAN in VASP, lined up by the atoms' potentials in each slab's middle, and followed to the interface along any field there.", "check_against_measurements": {"summary": "The valence offsets were compared with published measurements on 103 pairs, whatever face was measured, and the conduction offsets on 40, many of them derived from measured gaps. They were 0.91 and 0.93 eV off (root mean square). Half of the valence offsets were within 0.38 eV, but 19 missed by over 1 eV, and the worst by 3.9 eV. Sorted afterwards, those with a face that is said to be made neutral by a partly filled plane, or with a warning of a field, did no better than predicting no change, and those with a gap of over 6 eV were about 1.2 eV off. The work and the dipole are unchecked. About a fifth of the library was added after this comparison: most of its magnets, ordered alloys and semimetals, every crystal of over 24 atoms, and those with Pr, Nd or a noble gas.", "properties": {"valence offset": {"bar": "missed, with a mean error in a change of 0.92 eV, against a bar of 0.35 and 1.76 for predicting no change", "least_change_taken_as_resolved": "0.95 eV"}, "conduction offset": {"bar": "missed, with a mean error in a change of 0.70 eV, against a bar of 0.35 and 1.42 for predicting no change", "least_change_taken_as_resolved": "0.95 eV"}}}, "known_limit": "Our DFT code often warns that a k-mesh, which is shifted off Γ, lacks the crystal's symmetry. For 107 bulk crystals with that warning, the HSE06 gaps were within 0.1 eV of VASP's. Its effect on the slabs is untested.", "warnings": ["Nothing tests how far the two crystals would react in time, or whether this interface could be grown. Other faces, endings or oxygen contents can give very different values."], "caution": "Some of these results are doubtful; see the notes after them.", "substrate": {"formula": "Xe", "space_group": "Fm-3m", "lattice_lengths_A": [6.121, 6.121, 6.121], "face": "(100)", "cells_in_the_ending": 1, "outer_planes_before_relaxing": "Xe, Xe at 3.1 Å", "hse06_gap_eV": 6.97, "r2scan_rvv10_gap_without_spin_orbit_coupling_eV": 6.83, "spin_orbit_coupling_included": true, "bare_ionisation_energy_eV": 7.96, "bare_electron_affinity_eV": 0.99}, "film": {"formula": "Ag2BaGeS4", "space_group": "I-42m", "lattice_lengths_A": [6.813, 6.813, 8.001], "face": "(001)", "cells_in_the_ending": 1, "outer_planes_before_relaxing": "Ag, S₂ at 0.7 Å, BaGe at 2.0 Å (the cut goes through a plane of Ag₂, and leaves it partly filled, with Ag)", "on_the_relaxed_bare_face": "each element's outermost atom lies at a depth of 0.0 Å for S, 0.1 Å for Ag, 1.2 Å for Ge and 1.4 Å for Ba", "note": "The lattice lengths are the unstrained crystal's, and the bare levels the strained film's.", "hse06_gap_eV": 1.63, "r2scan_rvv10_gap_without_spin_orbit_coupling_eV": 0.98, "spin_orbit_coupling_included": true, "bare_ionisation_energy_eV": 5.37, "bare_electron_affinity_eV": 3.75}, "fit": "2 cells of Ag₂BaGeS₄(001) on 5 of Xe(100), with [1-10] along [01-3], in 93.7 Å² and 126 atoms; the film is strained by +0.4% and +0.4% in the plane and −0.5% along its normal", "values": {"valence_offset_eV": 2.76, "conduction_offset_eV": -2.58, "work_of_separation_J_per_m2": 0.13, "shortest_distance_across_A": 3.88, "interface_dipole_eV": 0.17, "alignment": "straddling (type I), with the lower conduction edge in Ag₂BaGeS₄ and the higher valence edge in Ag₂BaGeS₄"}, "standard_errors": {}, "definitions": {"valence_offset_eV": "The film's valence edge less the substrate's.", "conduction_offset_eV": "The film's conduction edge less the substrate's.", "work_of_separation_J_per_m2": "The energy to part the interface into two relaxed slabs, with the film still strained.", "shortest_distance_across_A": "The shortest distance between an atom of the substrate and one of the film.", "interface_dipole_eV": "How far joining raises the film's levels against the substrate's, from where a common vacuum level puts them."}, "search": ["the learned potential PET-MAD, with D3's dispersion, relaxed 32 placings, and has a work of separation of 0.10 J/m² for this one", "Ag₂BaGeS₄ ends, before relaxing and in one cell of its face, in Ag, S₂ at 0.7 Å, BaGe at 2.0 Å (the cut goes through a plane of Ag₂, and leaves it partly filled, with Ag)"], "other_endings": [], "bonding": "shortest distance across 3.88 Å (S–Xe, the film's atom first); contacts within 1.17 times their covalent radii and 0.7 Å of both atoms' shortest: none", "structure": {"cell_A": [[4.328, 8.656, 0.0], [-8.656, 4.328, 0.0], [0.0, 0.0, 56.0]], "symbols": "Xe Xe Xe Xe Xe Xe Xe Xe Xe Xe Xe Xe Xe Xe Xe Xe Xe Xe Xe Xe Xe Xe Xe Xe Xe Xe Xe Xe Xe Xe Ag S S Ba Ge S S Ag Ag S S Ba Ge S S Ag Ag S S Ba Ge S S Ag Ag S S Ba Ge S S Ag Ag S S Ba Ge S S Ag Ag S S Ba Ge S S Ag Ag S S Ba Ge S S Ag Ag S S Ba Ge S S Ag Ag S S Ba Ge S S Ag Ag S S Ba Ge S S Ag Ag S S Ba Ge S S Ag Ag S S Ba Ge S S Ag", "substrate_atoms": 30, "positions_from_the_learned_potential_A": [[-2.19, 6.5, 7.18], [-4.34, 4.32, 10.34], [-2.16, 6.49, 13.46], [-4.33, 4.33, 16.52], [-2.16, 6.47, 19.68], [-4.38, 4.33, 23.03], [-2.19, 10.83, 7.18], [-4.34, 8.65, 10.34], [-2.16, 10.82, 13.46], [-4.33, 8.66, 16.52], [-2.16, 10.83, 19.67], [-4.33, 8.57, 22.75], [-6.52, 6.5, 7.18], [4.32, 8.65, 10.34], [-6.49, 6.49, 13.46], [0.0, 0.0, 16.52], [-6.5, 6.47, 19.69], [4.25, 8.57, 22.83], [2.14, 6.5, 7.18], [-0.01, 4.32, 10.34], [2.16, 6.49, 13.46], [0.0, 4.33, 16.52], [2.16, 6.48, 19.64], [0.06, 4.4, 22.87], [-2.19, 2.17, 7.18], [-0.01, 8.65, 10.34], [-2.16, 2.16, 13.46], [0.0, 8.66, 16.52], [-2.16, 2.19, 19.7], [-0.0, 8.76, 22.78], [-4.43, 4.31, 48.72], [2.62, 8.79, 48.82], [-0.66, 10.66, 48.82], [-3.35, 11.88, 47.41], [0.98, 9.72, 47.65], [-4.66, 9.16, 46.33], [-6.38, 5.95, 46.35], [-2.27, 8.64, 45.54], [2.06, 6.47, 45.64], [-1.7, 11.07, 44.77], [3.65, 8.36, 44.78], [0.97, 9.71, 43.55], [-3.36, 11.88, 43.55], [-6.87, 4.86, 42.3], [-4.18, 10.24, 42.3], [-4.44, 4.31, 41.56], [-2.28, 8.64, 41.56], [2.61, 8.9, 40.82], [-0.67, 10.53, 40.82], [-3.36, 11.88, 39.57], [0.97, 9.72, 39.57], [-4.7, 9.19, 38.32], [-6.34, 5.91, 38.32], [-2.28, 8.64, 37.58], [-4.44, 4.31, 37.58], [-1.71, 11.06, 36.83], [3.66, 8.37, 36.84], [0.97, 9.71, 35.59], [-3.36, 11.88, 35.59], [-6.87, 4.86, 34.34], [-4.18, 10.24, 34.34], [-4.44, 4.31, 33.6], [-2.28, 8.64, 33.6], [2.61, 8.9, 32.85], [-0.67, 10.53, 32.86], [-3.36, 11.88, 31.61], [0.97, 9.72, 31.61], [-4.68, 9.2, 30.38], [-6.36, 5.92, 30.37], [-2.28, 8.63, 29.52], [-4.45, 4.31, 29.6], [-1.71, 11.11, 28.81], [3.65, 8.33, 28.82], [0.97, 9.7, 27.76], [-3.35, 11.9, 27.5], [-6.92, 4.99, 26.36], [-4.11, 10.18, 26.31], [-2.29, 8.65, 26.41], [2.07, 6.47, 48.72], [-3.87, 6.62, 48.82], [1.5, 4.17, 48.82], [-1.19, 5.38, 47.41], [-5.51, 7.56, 47.65], [-2.5, 2.66, 46.33], [0.12, 8.11, 46.35], [-0.1, 2.15, 45.54], [-4.43, 4.31, 45.64], [0.47, 4.58, 44.77], [-2.84, 6.2, 44.78], [-5.52, 7.55, 43.55], [-1.19, 5.39, 43.55], [-0.38, 7.03, 42.3], [-2.01, 3.74, 42.3], [2.05, 6.47, 41.56], [-0.11, 2.14, 41.56], [-3.88, 6.73, 40.82], [1.5, 4.04, 40.82], [-1.19, 5.39, 39.57], [-5.52, 7.55, 39.57], [-2.54, 2.7, 38.32], [0.15, 8.07, 38.32], [-0.11, 2.14, 37.58], [2.05, 6.47, 37.58], [0.45, 4.57, 36.83], [-2.83, 6.21, 36.84], [-5.52, 7.55, 35.59], [-1.19, 5.39, 35.59], [-0.38, 7.03, 34.34], [-2.01, 3.74, 34.34], [2.05, 6.47, 33.6], [-0.11, 2.14, 33.6], [-3.88, 6.73, 32.85], [1.5, 4.04, 32.86], [-1.19, 5.39, 31.61], [-5.52, 7.55, 31.61], [-2.52, 2.7, 30.37], [0.13, 8.07, 30.38], [-0.11, 2.15, 29.52], [2.05, 6.47, 29.6], [0.45, 4.62, 28.8], [-2.85, 6.16, 28.82], [-5.51, 7.56, 27.76], [-1.21, 5.38, 27.5], [-0.48, 7.11, 26.32], [-1.98, 3.64, 26.34], [-0.12, 2.15, 26.41]], "relaxed_positions_A": [[-2.19, 6.5, 7.18], [-4.34, 4.32, 10.34], [-2.16, 6.49, 13.46], [-4.33, 4.33, 16.52], [-2.15, 6.48, 19.69], [-4.37, 4.34, 22.99], [-2.19, 10.83, 7.18], [-4.34, 8.65, 10.34], [-2.16, 10.82, 13.46], [-4.33, 8.66, 16.52], [-2.16, 10.82, 19.67], [-4.32, 8.54, 22.79], [-6.52, 6.5, 7.18], [4.32, 8.65, 10.34], [-6.49, 6.49, 13.46], [0.0, 0.0, 16.52], [-6.51, 6.46, 19.7], [4.24, 8.58, 22.85], [2.14, 6.5, 7.18], [-0.01, 4.32, 10.34], [2.16, 6.49, 13.46], [0.0, 4.33, 16.52], [2.17, 6.47, 19.66], [0.06, 4.39, 22.9], [-2.19, 2.17, 7.18], [-0.01, 8.65, 10.34], [-2.16, 2.16, 13.46], [0.0, 8.66, 16.52], [-2.16, 2.18, 19.69], [-0.01, 8.78, 22.83], [-4.43, 4.31, 48.7], [2.62, 8.79, 48.79], [-0.66, 10.66, 48.79], [-3.35, 11.88, 47.38], [0.98, 9.73, 47.63], [-4.66, 9.16, 46.3], [-6.38, 5.95, 46.32], [-2.27, 8.64, 45.51], [2.06, 6.48, 45.62], [-1.7, 11.08, 44.75], [3.65, 8.37, 44.75], [0.97, 9.72, 43.52], [-3.36, 11.88, 43.52], [-6.87, 4.87, 42.27], [-4.18, 10.24, 42.28], [-4.44, 4.31, 41.53], [-2.28, 8.64, 41.53], [2.61, 8.9, 40.79], [-0.67, 10.54, 40.79], [-3.36, 11.88, 39.54], [0.97, 9.72, 39.54], [-4.71, 9.2, 38.29], [-6.35, 5.91, 38.3], [-2.28, 8.64, 37.55], [-4.44, 4.31, 37.55], [-1.72, 11.07, 36.81], [3.66, 8.37, 36.81], [0.97, 9.72, 35.56], [-3.36, 11.88, 35.56], [-6.87, 4.87, 34.31], [-4.18, 10.24, 34.32], [-4.44, 4.31, 33.57], [-2.28, 8.64, 33.57], [2.61, 8.9, 32.83], [-0.67, 10.54, 32.83], [-3.36, 11.88, 31.58], [0.97, 9.72, 31.58], [-4.69, 9.2, 30.34], [-6.36, 5.92, 30.34], [-2.28, 8.64, 29.47], [-4.45, 4.31, 29.6], [-1.71, 11.1, 28.81], [3.65, 8.33, 28.8], [0.96, 9.7, 27.7], [-3.35, 11.9, 27.48], [-6.91, 4.99, 26.35], [-4.1, 10.19, 26.3], [-2.28, 8.64, 26.39], [2.06, 6.48, 48.7], [-3.87, 6.63, 48.79], [1.5, 4.17, 48.79], [-1.19, 5.39, 47.38], [-5.52, 7.56, 47.63], [-2.5, 2.67, 46.3], [0.11, 8.12, 46.32], [-0.11, 2.15, 45.51], [-4.44, 4.31, 45.62], [0.46, 4.59, 44.75], [-2.85, 6.2, 44.75], [-5.52, 7.55, 43.52], [-1.2, 5.39, 43.52], [-0.38, 7.03, 42.27], [-2.02, 3.75, 42.28], [2.05, 6.48, 41.53], [-0.11, 2.15, 41.53], [-3.88, 6.74, 40.79], [1.49, 4.05, 40.79], [-1.2, 5.39, 39.54], [-5.52, 7.55, 39.54], [-2.54, 2.7, 38.29], [0.15, 8.08, 38.3], [-0.12, 2.15, 37.55], [2.05, 6.47, 37.55], [0.45, 4.57, 36.81], [-2.84, 6.21, 36.81], [-5.52, 7.55, 35.56], [-1.2, 5.39, 35.56], [-0.38, 7.03, 34.31], [-2.02, 3.75, 34.32], [2.05, 6.48, 33.57], [-0.11, 2.15, 33.57], [-3.88, 6.74, 32.83], [1.49, 4.05, 32.83], [-1.2, 5.39, 31.58], [-5.52, 7.55, 31.58], [-2.53, 2.7, 30.34], [0.13, 8.08, 30.35], [-0.11, 2.15, 29.48], [2.05, 6.47, 29.59], [0.44, 4.62, 28.79], [-2.85, 6.17, 28.81], [-5.52, 7.58, 27.7], [-1.22, 5.38, 27.48], [-0.47, 7.1, 26.3], [-1.98, 3.64, 26.34], [-0.11, 2.15, 26.41]], "largest_force_eV_per_A": 0.058}, "notes_on_the_results": {"warnings": ["Ag₂BaGeS₄'s bare levels, and so the dipole, are those of its partly filled plane, and may be far from a real surface's. So may the line-up, where the crystals hardly bond."]}, "run_times": ["structure search with the learned potential PET-MAD and D3 (126 atoms): 366 s on 16 vCPUs (AMD EPYC).", "r²SCAN+rVV10 potentials and edges of a bulk crystal in our DFT code, 2 runs (1 to 8 atoms): 4 to 5 s each on 16 vCPUs (AMD EPYC).", "HSE06 band edges of a bulk crystal in our DFT code, 2 runs (1 to 8 atoms): 6 to 12 s each on 16 vCPUs (AMD EPYC).", "r²SCAN+rVV10 relaxation of a slab in our DFT code, 3 runs (30 to 126 atoms): 15 to 162 s each on 16 vCPUs (AMD EPYC).", "r²SCAN+rVV10 single point of a slab in our DFT code, 3 runs (30 to 126 atoms): 15 to 81 s each on 16 vCPUs (AMD EPYC, Intel Xeon)."]}